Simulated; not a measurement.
{"material": "P2₁/m ZrSe₃(001) on P3₁21 Te(10-10)", "family": "junctions of semiconductors and insulators", "design": {"substrate": "Te", "film": "ZrSe3", "fit": 1}, "method": "One abrupt interface between two stoichiometric slabs in vacuum, at 0 K, with the film strained to the substrate. Indices are on the axes of each space group's standard setting. Each crystal was relaxed beforehand in r²SCAN+rVV10 in VASP. The learned potential PET-MAD ranked its faces and endings, and with D3 chose the arrangement, and but for magnetic metals and some other magnets set the film's thinning and inner displacements and each slab's far face, which DFT holds as they are. r²SCAN+rVV10 in our DFT code (PAW, 480 eV, dipole correction) relaxed up to 6 Å on each side of the interface, and the same atoms of each slab alone, for up to three pairs of endings. The values are those of the pair with the highest work of separation less the cost of its two cuts, which is the potential's less what the bare slabs gain in DFT. Band edges are those of the unstrained bulk crystals in HSE06, plus any spin–orbit shift from r²SCAN in VASP, lined up by the atoms' potentials in each slab's middle, and followed to the interface along any field there.", "check_against_measurements": {"summary": "The valence offsets were compared with published measurements on 103 pairs, whatever face was measured, and the conduction offsets on 40, many of them derived from measured gaps. They were 0.91 and 0.93 eV off (root mean square). Half of the valence offsets were within 0.38 eV, but 19 missed by over 1 eV, and the worst by 3.9 eV. Sorted afterwards, those with a face that is said to be made neutral by a partly filled plane, or with a warning of a field, did no better than predicting no change, and those with a gap of over 6 eV were about 1.2 eV off. The work and the dipole are unchecked. About a fifth of the library was added after this comparison: most of its magnets, ordered alloys and semimetals, every crystal of over 24 atoms, and those with Pr, Nd or a noble gas.", "properties": {"valence offset": {"bar": "missed, with a mean error in a change of 0.92 eV, against a bar of 0.35 and 1.76 for predicting no change", "least_change_taken_as_resolved": "0.95 eV"}, "conduction offset": {"bar": "missed, with a mean error in a change of 0.70 eV, against a bar of 0.35 and 1.42 for predicting no change", "least_change_taken_as_resolved": "0.95 eV"}}}, "warnings": ["Nothing tests how far the two crystals would react in time, or whether this interface could be grown. Other faces, endings or oxygen contents can give very different values."], "caution": "Some of these results are doubtful; see the notes after them.", "substrate": {"formula": "Te", "space_group": "P3_121", "lattice_lengths_A": [4.467, 4.467, 5.95], "face": "(10-10)", "cells_in_the_ending": 1, "outer_planes_before_relaxing": "Te, Te at 1.0 Å, Te at 2.1 Å", "hse06_gap_eV": 0.41, "r2scan_rvv10_gap_without_spin_orbit_coupling_eV": 0.34, "spin_orbit_coupling_included": true, "bare_ionisation_energy_eV": 4.7, "bare_electron_affinity_eV": 4.29}, "film": {"formula": "ZrSe3", "space_group": "P2_1/m", "lattice_lengths_A": [5.418, 3.761, 9.544], "face": "(001)", "cells_in_the_ending": 1, "outer_planes_before_relaxing": "Se₂, Zr at 1.7 Å, Se at 2.6 Å", "on_the_relaxed_bare_face": "each element's outermost atom lies at a depth of 0.0 Å for Se and 1.6 Å for Zr", "note": "The lattice lengths are the unstrained crystal's, and the bare levels the strained film's.", "hse06_gap_eV": 0.95, "r2scan_rvv10_gap_without_spin_orbit_coupling_eV": 0.56, "spin_orbit_coupling_included": true, "bare_ionisation_energy_eV": 5.66, "bare_electron_affinity_eV": 4.71}, "fit": "4 cells of ZrSe₃(001) on 3 of Te(10-10), with [010] along [1-21-3], in 79.7 Å² and 150 atoms; the film is strained by +1.7% and −3.8% in the plane and +1.4% along its normal", "values": {"valence_offset_eV": -0.97, "conduction_offset_eV": -0.43, "work_of_separation_J_per_m2": 0.25, "shortest_distance_across_A": 3.57, "interface_dipole_eV": -0.01, "alignment": "a broken gap (type III), with the lower conduction edge in ZrSe₃ and the higher valence edge in Te"}, "standard_errors": {"valence_offset_eV": 0.2, "conduction_offset_eV": 0.2, "interface_dipole_eV": 0.2}, "definitions": {"valence_offset_eV": "The film's valence edge less the substrate's.", "conduction_offset_eV": "The film's conduction edge less the substrate's.", "work_of_separation_J_per_m2": "The energy to part the interface into two relaxed slabs, with the film still strained.", "shortest_distance_across_A": "The shortest distance between an atom of the substrate and one of the film.", "interface_dipole_eV": "How far joining raises the film's levels against the substrate's, from where a common vacuum level puts them.", "standard_errors": "Rough allowances for tied endings, a field in a slab, charge in r²SCAN's bands or a semimetal's gap on the k-mesh. They aren't statistical, and leave out the method's own error."}, "search": ["the learned potential PET-MAD, with D3's dispersion, relaxed 32 placings, and has a work of separation of 0.26 J/m² for this one", "Te ends, before relaxing and in one cell of its face, in Te, Te at 1.0 Å, Te at 2.1 Å", "ZrSe₃ ends, before relaxing and in one cell of its face, in Se₂, Zr at 1.7 Å, Se at 2.6 Å"], "other_endings": [], "bonding": "shortest distance across 3.57 Å (Se–Te, the film's atom first); contacts within 1.17 times their covalent radii and 0.7 Å of both atoms' shortest: none", "structure": {"cell_A": [[4.467, 5.95, 0.0], [-8.933, 5.95, 0.0], [0.0, 0.0, 64.0]], "symbols": "Te Te Te Te Te Te Te Te Te Te Te Te Te Te Te Te Te Te Te Te Te Te Te Te Te Te Te Te Te Te Te Te Te Te Te Te Te Te Te Te Te Te Te Te Te Te Te Te Te Te Te Te Te Te Se Se Zr Se Se Zr Se Se Se Se Zr Se Se Zr Se Se Se Se Zr Se Se Zr Se Se Se Se Zr Se Se Zr Se Se Se Se Zr Se Se Zr Se Se Se Se Zr Se Se Zr Se Se Se Se Zr Se Se Zr Se Se Se Se Zr Se Se Zr Se Se Se Se Zr Se Se Zr Se Se Se Se Zr Se Se Zr Se Se Se Se Zr Se Se Zr Se Se Se Se Zr Se Se Zr Se Se", "substrate_atoms": 54, "positions_from_the_learned_potential_A": [[-1.72, 5.84, 6.9], [-3.4, 7.85, 7.81], [-1.65, 9.83, 8.92], [-3.89, 5.94, 10.82], [-1.18, 7.93, 11.83], [-3.87, 9.92, 12.86], [-1.64, 5.95, 14.67], [-3.42, 7.93, 15.7], [-1.64, 9.92, 16.73], [-3.87, 5.95, 18.54], [-1.18, 7.93, 19.57], [-3.87, 9.92, 20.59], [-1.64, 5.95, 22.41], [-3.42, 7.93, 23.44], [-1.66, 9.93, 24.46], [-3.94, 5.98, 26.37], [-1.26, 8.01, 27.46], [-4.07, 9.97, 28.28], [-6.18, 5.84, 6.9], [1.07, 1.9, 7.81], [2.82, 3.88, 8.92], [-8.36, 5.94, 10.82], [-5.65, 7.93, 11.83], [0.59, 3.97, 12.86], [-6.11, 5.95, 14.67], [1.05, 1.98, 15.7], [2.83, 3.97, 16.73], [-8.34, 5.95, 18.54], [-5.65, 7.93, 19.57], [0.59, 3.97, 20.59], [-6.11, 5.95, 22.41], [1.05, 1.98, 23.44], [2.8, 3.98, 24.45], [-8.46, 6.02, 26.31], [-5.75, 7.96, 27.36], [0.51, 4.09, 28.32], [2.75, 5.84, 6.9], [1.07, 7.85, 7.81], [-1.65, 3.88, 8.92], [0.57, 5.94, 10.82], [-1.18, 1.98, 11.83], [-3.87, 3.97, 12.86], [2.83, 5.95, 14.67], [1.05, 7.93, 15.7], [-1.64, 3.97, 16.73], [0.59, 5.95, 18.54], [-1.18, 1.98, 19.57], [-3.87, 3.97, 20.59], [2.83, 5.95, 22.41], [1.05, 7.93, 23.44], [-1.65, 3.97, 24.46], [0.53, 6.06, 26.31], [-1.23, 2.07, 27.46], [-4.07, 4.08, 28.44], [-5.34, 9.7, 57.1], [1.0, 5.31, 57.1], [1.18, 7.5, 55.45], [3.41, 6.01, 54.46], [0.07, 6.01, 53.46], [2.3, 4.52, 52.47], [2.42, 6.63, 50.81], [-4.53, 11.35, 50.79], [0.1, 5.94, 47.53], [2.09, 4.72, 47.5], [2.2, 6.82, 45.85], [-4.5, 11.28, 44.87], [1.08, 5.34, 43.85], [-5.62, 9.8, 42.87], [3.44, 5.96, 41.22], [0.95, 7.7, 41.19], [1.11, 5.27, 37.93], [-5.83, 10.0, 37.91], [3.22, 6.15, 36.25], [0.98, 7.62, 35.26], [2.11, 4.66, 34.26], [-0.14, 6.14, 33.27], [-4.43, 11.37, 31.7], [1.87, 6.92, 31.56], [-0.87, 6.72, 57.1], [-3.47, 8.28, 57.1], [-3.29, 10.48, 55.45], [-1.05, 8.99, 54.46], [-4.4, 8.99, 53.46], [-2.17, 7.5, 52.47], [-2.05, 9.61, 50.81], [-0.06, 8.37, 50.79], [-4.37, 8.92, 47.53], [-2.38, 7.7, 47.5], [-2.26, 9.8, 45.85], [-0.03, 8.31, 44.87], [-3.38, 8.31, 43.85], [-1.15, 6.82, 42.87], [-1.03, 8.93, 41.22], [-3.51, 10.67, 41.19], [-3.35, 8.24, 37.93], [-1.36, 7.02, 37.91], [-1.25, 9.12, 36.25], [-3.47, 10.62, 35.27], [-2.36, 7.63, 34.26], [-4.59, 9.13, 33.27], [0.02, 8.36, 31.64], [-2.55, 9.94, 31.6], [-7.57, 6.72, 57.1], [-1.24, 2.33, 57.1], [-1.05, 4.53, 55.45], [1.18, 3.04, 54.46], [-2.17, 3.04, 53.46], [0.06, 1.55, 52.47], [0.19, 3.66, 50.81], [-6.76, 8.37, 50.79], [-2.14, 2.97, 47.53], [-0.15, 1.75, 47.5], [-0.03, 3.85, 45.85], [-6.73, 8.31, 44.87], [-1.15, 2.36, 43.85], [-7.85, 6.82, 42.87], [1.2, 2.98, 41.22], [-1.28, 4.72, 41.19], [-1.12, 2.29, 37.93], [-8.06, 7.02, 37.91], [0.99, 3.17, 36.25], [-1.26, 4.65, 35.26], [-0.13, 1.68, 34.27], [-2.38, 3.16, 33.28], [-6.6, 8.34, 31.56], [-0.29, 3.88, 31.73], [-3.1, 3.75, 57.1], [-5.7, 5.31, 57.1], [-5.52, 7.5, 55.45], [-3.29, 6.01, 54.46], [-6.63, 6.01, 53.46], [-4.4, 4.52, 52.47], [-4.28, 6.63, 50.81], [-2.3, 5.4, 50.79], [-6.6, 5.94, 47.53], [-4.61, 4.72, 47.5], [-4.5, 6.82, 45.85], [-2.26, 5.33, 44.87], [-5.62, 5.34, 43.85], [-3.39, 3.85, 42.87], [-3.26, 5.96, 41.22], [-5.75, 7.7, 41.19], [-5.59, 5.27, 37.93], [-3.6, 4.05, 37.91], [-3.48, 6.15, 36.25], [-5.7, 7.65, 35.27], [-4.59, 4.66, 34.26], [-6.81, 6.16, 33.28], [-2.13, 5.34, 31.55], [-4.73, 6.92, 31.65]], "relaxed_positions_A": [[-1.72, 5.84, 6.9], [-3.4, 7.85, 7.81], [-1.65, 9.83, 8.92], [-3.89, 5.94, 10.82], [-1.18, 7.93, 11.83], [-3.87, 9.92, 12.86], [-1.64, 5.95, 14.67], [-3.42, 7.93, 15.7], [-1.64, 9.92, 16.73], [-3.87, 5.95, 18.54], [-1.18, 7.93, 19.57], [-3.87, 9.92, 20.59], [-1.64, 5.95, 22.41], [-3.42, 7.93, 23.44], [-1.65, 9.94, 24.45], [-3.92, 5.98, 26.31], [-1.3, 7.97, 27.35], [-4.06, 9.95, 28.2], [-6.18, 5.84, 6.9], [1.07, 1.9, 7.81], [2.82, 3.88, 8.92], [-8.36, 5.94, 10.82], [-5.65, 7.93, 11.83], [0.59, 3.97, 12.86], [-6.11, 5.95, 14.67], [1.05, 1.98, 15.7], [2.83, 3.97, 16.73], [-8.34, 5.95, 18.54], [-5.65, 7.93, 19.57], [0.59, 3.97, 20.59], [-6.11, 5.95, 22.41], [1.05, 1.98, 23.44], [2.82, 3.99, 24.44], [-8.41, 6.0, 26.27], [-5.8, 7.93, 27.27], [0.5, 4.06, 28.23], [2.75, 5.84, 6.9], [1.07, 7.85, 7.81], [-1.65, 3.88, 8.92], [0.57, 5.94, 10.82], [-1.18, 1.98, 11.83], [-3.87, 3.97, 12.86], [2.83, 5.95, 14.67], [1.05, 7.93, 15.7], [-1.64, 3.97, 16.73], [0.59, 5.95, 18.54], [-1.18, 1.98, 19.57], [-3.87, 3.97, 20.59], [2.83, 5.95, 22.41], [1.05, 7.93, 23.44], [-1.64, 3.99, 24.45], [0.56, 6.04, 26.28], [-1.27, 2.04, 27.35], [-4.07, 4.06, 28.34], [-5.33, 9.7, 57.08], [1.0, 5.31, 57.08], [1.18, 7.5, 55.43], [3.42, 6.01, 54.43], [0.07, 6.01, 53.43], [2.3, 4.52, 52.45], [2.42, 6.63, 50.79], [-4.52, 11.35, 50.76], [0.1, 5.94, 47.51], [2.09, 4.72, 47.48], [2.21, 6.82, 45.82], [-4.49, 11.28, 44.85], [1.09, 5.34, 43.83], [-5.61, 9.79, 42.85], [3.44, 5.96, 41.2], [0.96, 7.7, 41.17], [1.12, 5.27, 37.91], [-5.82, 10.0, 37.89], [3.22, 6.15, 36.23], [0.99, 7.63, 35.26], [2.11, 4.66, 34.23], [-0.13, 6.13, 33.25], [-4.41, 11.37, 31.66], [1.88, 6.9, 31.55], [-0.87, 6.72, 57.08], [-3.46, 8.28, 57.08], [-3.28, 10.47, 55.43], [-1.05, 8.99, 54.43], [-4.4, 8.99, 53.43], [-2.16, 7.5, 52.45], [-2.04, 9.61, 50.79], [-0.06, 8.37, 50.76], [-4.37, 8.92, 47.51], [-2.37, 7.7, 47.48], [-2.26, 9.8, 45.82], [-0.03, 8.31, 44.85], [-3.38, 8.31, 43.83], [-1.15, 6.82, 42.85], [-1.03, 8.93, 41.2], [-3.51, 10.67, 41.17], [-3.35, 8.24, 37.91], [-1.36, 7.02, 37.89], [-1.24, 9.12, 36.23], [-3.46, 10.61, 35.25], [-2.36, 7.63, 34.23], [-4.58, 9.13, 33.25], [0.03, 8.37, 31.63], [-2.56, 9.91, 31.58], [-7.57, 6.72, 57.08], [-1.23, 2.33, 57.08], [-1.05, 4.52, 55.43], [1.19, 3.04, 54.43], [-2.16, 3.04, 53.43], [0.07, 1.55, 52.45], [0.19, 3.66, 50.79], [-6.76, 8.37, 50.76], [-2.13, 2.97, 47.51], [-0.14, 1.75, 47.48], [-0.03, 3.85, 45.82], [-6.73, 8.31, 44.85], [-1.14, 2.36, 43.83], [-7.85, 6.82, 42.85], [1.21, 2.98, 41.2], [-1.27, 4.72, 41.17], [-1.12, 2.29, 37.91], [-8.06, 7.02, 37.89], [0.99, 3.17, 36.23], [-1.25, 4.65, 35.26], [-0.13, 1.68, 34.24], [-2.37, 3.16, 33.25], [-6.58, 8.35, 31.53], [-0.29, 3.87, 31.71], [-3.1, 3.75, 57.08], [-5.7, 5.31, 57.08], [-5.52, 7.5, 55.43], [-3.28, 6.01, 54.43], [-6.63, 6.01, 53.43], [-4.4, 4.52, 52.45], [-4.28, 6.63, 50.79], [-2.29, 5.4, 50.76], [-6.6, 5.94, 47.51], [-4.61, 4.72, 47.48], [-4.49, 6.82, 45.82], [-2.26, 5.33, 44.85], [-5.61, 5.34, 43.83], [-3.38, 3.84, 42.85], [-3.26, 5.96, 41.2], [-5.74, 7.7, 41.17], [-5.58, 5.27, 37.91], [-3.59, 4.05, 37.89], [-3.48, 6.15, 36.23], [-5.71, 7.64, 35.25], [-4.59, 4.66, 34.23], [-6.81, 6.16, 33.25], [-2.11, 5.35, 31.52], [-4.74, 6.9, 31.63]], "largest_force_eV_per_A": 0.021}, "notes_on_the_results": {"warnings": ["In r²SCAN's narrower gaps the two crystals' bands overlap, so charge that passes between them may make the offsets too small."]}, "run_times": ["structure search with the learned potential PET-MAD and D3 (150 atoms): 198 s on 16 vCPUs (AMD EPYC).", "r²SCAN+rVV10 potentials and edges of a bulk crystal in our DFT code, 2 runs (3 to 8 atoms): 4 to 10 s each on 16 vCPUs (AMD EPYC).", "HSE06 band edges of a bulk crystal in our DFT code, 2 runs (3 to 8 atoms): 7 to 9 s each on 16 vCPUs (AMD EPYC).", "r²SCAN+rVV10 relaxation of a slab in our DFT code, 3 runs (54 to 150 atoms): 58 to 707 s each on 16 vCPUs (AMD EPYC, Intel Xeon).", "r²SCAN+rVV10 single point of a slab in our DFT code, 3 runs (54 to 150 atoms): 70 to 1,407 s each on 16 vCPUs (AMD EPYC, Intel Xeon)."]}